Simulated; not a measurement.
{"material": "Pca2₁ HfO₂(110) on Fm-3m UN₂(110)", "family": "junctions of semiconductors and insulators", "design": {"substrate": "UN2", "film": "HfO2 Pca2_1", "fit": 1}, "method": "One abrupt interface between two stoichiometric slabs in vacuum, at 0 K, with the film strained to the substrate. Indices are on the axes of each space group's standard setting. Each crystal was relaxed beforehand in r²SCAN+rVV10 in VASP. The learned potential PET-MAD ranked its faces and endings, and with D3 chose the arrangement, and but for magnetic metals and some other magnets set the film's thinning and inner displacements and each slab's far face, which DFT holds as they are. r²SCAN+rVV10 in our DFT code (PAW, 480 eV, dipole correction) relaxed up to 6 Å on each side of the interface, and the same atoms of each slab alone, for up to three pairs of endings. The values are those of the pair with the highest work of separation less the cost of its two cuts, which is the potential's less what the bare slabs gain in DFT. Band edges are those of the unstrained bulk crystals in HSE06, plus any spin–orbit shift from r²SCAN in VASP, lined up by the atoms' potentials in each slab's middle, and followed to the interface along any field there.", "check_against_measurements": {"summary": "The valence offsets were compared with published measurements on 103 pairs, whatever face was measured, and the conduction offsets on 40, many of them derived from measured gaps. They were 0.91 and 0.93 eV off (root mean square). Half of the valence offsets were within 0.38 eV, but 19 missed by over 1 eV, and the worst by 3.9 eV. Sorted afterwards, those with a face that is said to be made neutral by a partly filled plane, or with a warning of a field, did no better than predicting no change, and those with a gap of over 6 eV were about 1.2 eV off. The work and the dipole are unchecked. About a fifth of the library was added after this comparison: most of its magnets, ordered alloys and semimetals, every crystal of over 24 atoms, and those with Pr, Nd or a noble gas.", "properties": {"valence offset": {"bar": "missed, with a mean error in a change of 0.92 eV, against a bar of 0.35 and 1.76 for predicting no change", "least_change_taken_as_resolved": "0.95 eV"}, "conduction offset": {"bar": "missed, with a mean error in a change of 0.70 eV, against a bar of 0.35 and 1.42 for predicting no change", "least_change_taken_as_resolved": "0.95 eV"}}}, "warnings": ["Nothing tests how far the two crystals would react in time, or whether this interface could be grown. Other faces, endings or oxygen contents can give very different values."], "substrate": {"formula": "UN2", "space_group": "Fm-3m", "lattice_lengths_A": [5.252, 5.252, 5.252], "face": "(110)", "cells_in_the_ending": 1, "outer_planes_before_relaxing": "UN₂, UN₂ at 1.9 Å", "on_the_relaxed_bare_face": "each element's outermost atom lies at a depth of 0.0 Å for N and 0.1 Å for U", "hse06_gap_eV": 1.34, "r2scan_rvv10_gap_without_spin_orbit_coupling_eV": 0.86, "spin_orbit_coupling_included": true, "bare_ionisation_energy_eV": 4.62, "bare_electron_affinity_eV": 3.27}, "film": {"formula": "HfO2", "space_group": "Pca2_1", "lattice_lengths_A": [5.223, 5.015, 5.037], "face": "(110)", "cells_in_the_ending": 1, "outer_planes_before_relaxing": "O, Hf₂O at 0.6 Å, O₂ at 0.9 Å, HfO₃ at 2.4 Å", "on_the_relaxed_bare_face": "each element's outermost atom lies at a depth of 0.0 Å for O and 0.8 Å for Hf", "note": "The lattice lengths are the unstrained crystal's, and the bare levels the strained film's.", "hse06_gap_eV": 6.04, "r2scan_rvv10_gap_without_spin_orbit_coupling_eV": 4.95, "spin_orbit_coupling_included": true, "bare_ionisation_energy_eV": 7.57, "bare_electron_affinity_eV": 1.53}, "fit": "1 cell of HfO₂(110) on 2 of UN₂(110), with [001] along [001], in 39.0 Å² and 132 atoms; the film is strained by +4.3% and +2.6% in the plane and −1.9% along its normal", "values": {"valence_offset_eV": -1.86, "conduction_offset_eV": 2.83, "work_of_separation_J_per_m2": 3.56, "shortest_distance_across_A": 2.14, "interface_dipole_eV": 1.09, "alignment": "straddling (type I), with the lower conduction edge in UN₂ and the higher valence edge in UN₂"}, "standard_errors": {"work_of_separation_J_per_m2": 0.15, "valence_offset_eV": 0.04, "conduction_offset_eV": 0.04, "interface_dipole_eV": 0.18, "shortest_distance_across_A": 0.01}, "definitions": {"valence_offset_eV": "The film's valence edge less the substrate's.", "conduction_offset_eV": "The film's conduction edge less the substrate's.", "work_of_separation_J_per_m2": "The energy to part the interface into two relaxed slabs, with the film still strained.", "shortest_distance_across_A": "The shortest distance between an atom of the substrate and one of the film.", "interface_dipole_eV": "How far joining raises the film's levels against the substrate's, from where a common vacuum level puts them.", "standard_errors": "Rough allowances for tied endings, a field in a slab, charge in r²SCAN's bands or a semimetal's gap on the k-mesh. They aren't statistical, and leave out the method's own error."}, "search": ["the learned potential PET-MAD, with D3's dispersion, relaxed 32 placings of 2 pairs of endings, and has a work of separation of 3.38 J/m² for this one", "UN₂ ends, before relaxing and in one cell of its face, in UN₂, UN₂ at 1.9 Å", "HfO₂ ends, before relaxing and in one cell of its face, in O, Hf₂O at 0.6 Å, O₂ at 0.9 Å, HfO₃ at 2.4 Å"], "other_endings": ["in the same DFT with HfO₂ ending in HfO₃, Hf at 0.4 Å, O at 0.9 Å, O at 1.3 Å, which ranks 0.15 J/m² behind: valence offset −1.95 eV, conduction offset +2.75 eV, dipole +0.73 eV and work of separation 3.25 J/m², with a bare ionisation energy of 7.30 eV for HfO₂ and Hf–N nearest across (its joined cell's furthest atom, of O, moved 0.82 Å; less sure, for an unsettled relaxation)", "another pair of endings ties with the first, in this ranking or in the potential's alone, so its values could have come first"], "bonding": "shortest distance across 2.14 Å (Hf–N, the film's atom first); contacts within 1.17 times their covalent radii and 0.7 Å of both atoms' shortest: Hf–N 10.3 per nm² at 2.14–2.26 Å, O–U 10.3 per nm² at 2.24–2.40 Å", "structure": {"cell_A": [[0.0, 5.252, 0.0], [-7.428, 0.0, 0.0], [0.0, 0.0, 51.84]], "symbols": "U N N U N N U N N U N N U N N U N N U N N U N N U N N U N N U N N U N N U N N U N N U N N U N N U N N U N N U N N U N N U N N U N N U N N U N N O Hf Hf O O O O O O Hf Hf O O Hf Hf O O O O O O Hf Hf O O Hf Hf O O O O O O Hf Hf O O Hf Hf O O O O O O Hf Hf O O Hf Hf O O O O O O Hf Hf O", "substrate_atoms": 72, "positions_from_the_learned_potential_A": [[-1.85, 2.63, 6.69], [-3.72, 3.87, 6.51], [-3.7, 1.38, 6.51], [-3.71, 0.0, 8.26], [-1.85, 1.31, 8.36], [-1.86, 3.95, 8.36], [-1.86, 2.63, 10.22], [-3.71, 3.94, 10.19], [-3.71, 1.31, 10.19], [-3.71, 0.0, 12.01], [-1.86, 1.31, 12.01], [-1.86, 3.94, 12.01], [-1.86, 2.63, 13.87], [-3.71, 3.94, 13.87], [-3.71, 1.31, 13.87], [-3.71, 0.0, 15.72], [-1.86, 1.31, 15.72], [-1.86, 3.94, 15.72], [-1.86, 2.63, 17.58], [-3.71, 3.94, 17.58], [-3.71, 1.31, 17.58], [-3.71, 0.0, 19.44], [-1.86, 1.31, 19.44], [-1.86, 3.94, 19.44], [-1.86, 2.63, 21.3], [-3.71, 3.94, 21.3], [-3.71, 1.31, 21.3], [-3.73, 0.01, 23.12], [-1.87, 1.29, 23.12], [-1.9, 3.92, 23.13], [-1.84, 2.63, 24.93], [-3.74, 3.94, 25.03], [-3.74, 1.31, 24.96], [-3.69, 5.18, 26.79], [-1.78, 1.36, 26.65], [-1.75, 4.01, 26.81], [-5.56, 2.63, 6.69], [-0.0, 3.87, 6.51], [-7.42, 1.38, 6.51], [-7.42, 0.0, 8.26], [-5.56, 1.31, 8.36], [-5.57, 3.95, 8.36], [-5.57, 2.63, 10.22], [-0.0, 3.94, 10.19], [-7.43, 1.31, 10.19], [0.0, 0.0, 12.01], [-5.57, 1.31, 12.01], [-5.57, 3.94, 12.01], [-5.57, 2.63, 13.87], [0.0, 3.94, 13.87], [-7.43, 1.31, 13.87], [0.0, 0.0, 15.72], [-5.57, 1.31, 15.72], [-5.57, 3.94, 15.72], [-5.57, 2.63, 17.58], [0.0, 3.94, 17.58], [0.0, 1.31, 17.58], [0.0, 0.0, 19.44], [-5.57, 1.31, 19.44], [-5.57, 3.94, 19.44], [-5.57, 2.63, 21.3], [0.0, 3.94, 21.3], [0.0, 1.31, 21.3], [-7.42, 5.25, 23.1], [-5.55, 1.32, 23.09], [-5.55, 3.95, 23.12], [-5.59, 2.63, 24.97], [-0.03, 3.96, 24.87], [-7.36, 1.34, 24.89], [-0.01, 0.06, 26.74], [-5.59, 1.35, 26.89], [-5.78, 4.05, 26.76], [-0.82, 0.18, 45.33], [-2.59, 4.77, 44.5], [-6.46, 0.16, 44.49], [-4.63, 4.34, 44.56], [-1.72, 3.06, 44.43], [-5.25, 1.71, 44.63], [-6.82, 3.93, 43.06], [-2.34, 0.76, 42.99], [-7.01, 1.28, 42.78], [-5.07, 2.73, 42.95], [-1.22, 2.57, 42.6], [-3.23, 3.55, 42.38], [-4.76, 0.87, 41.75], [-6.75, 5.21, 41.17], [-3.0, 0.07, 41.11], [-1.06, 3.98, 40.98], [-5.59, 3.51, 40.88], [-1.32, 1.36, 40.81], [-3.27, 4.0, 39.48], [-6.28, 0.86, 39.45], [-3.44, 1.39, 39.32], [-1.54, 2.7, 39.2], [-5.14, 2.68, 39.08], [-7.15, 3.47, 38.64], [-1.24, 0.83, 38.13], [-3.23, 0.05, 37.68], [-6.84, 0.07, 37.57], [-4.95, 4.02, 37.45], [-2.11, 3.48, 37.32], [-5.12, 1.39, 37.29], [-7.13, 4.0, 35.93], [-2.72, 0.86, 35.9], [-7.3, 1.39, 35.77], [-5.41, 2.7, 35.65], [-1.57, 2.68, 35.53], [-3.59, 3.47, 35.09], [-5.1, 0.83, 34.58], [-7.1, 0.05, 34.14], [-3.27, 0.07, 34.02], [-1.39, 4.02, 33.9], [-5.98, 3.48, 33.77], [-1.56, 1.39, 33.74], [-3.58, 4.01, 32.38], [-6.61, 0.86, 32.33], [-3.75, 1.39, 32.23], [-1.86, 2.7, 32.1], [-5.47, 2.68, 31.97], [-0.03, 3.46, 31.54], [-1.58, 0.86, 30.97], [-3.56, 0.04, 30.6], [-7.15, 0.08, 30.44], [-5.29, 4.05, 30.37], [-2.4, 3.51, 30.25], [-5.41, 1.39, 30.17], [-0.04, 3.96, 28.8], [-3.18, 0.8, 28.73], [-0.13, 1.37, 28.75], [-5.77, 2.73, 28.54], [-1.86, 2.65, 28.45], [-3.82, 3.36, 28.13]], "relaxed_positions_A": [[-1.85, 2.63, 6.69], [-3.72, 3.87, 6.51], [-3.7, 1.38, 6.51], [-3.71, 0.0, 8.26], [-1.85, 1.31, 8.36], [-1.86, 3.95, 8.36], [-1.86, 2.63, 10.22], [-3.71, 3.94, 10.19], [-3.71, 1.31, 10.19], [-3.71, 0.0, 12.01], [-1.86, 1.31, 12.01], [-1.86, 3.94, 12.01], [-1.86, 2.63, 13.87], [-3.71, 3.94, 13.87], [-3.71, 1.31, 13.87], [-3.71, 0.0, 15.72], [-1.86, 1.31, 15.72], [-1.86, 3.94, 15.72], [-1.86, 2.63, 17.58], [-3.71, 3.94, 17.58], [-3.71, 1.31, 17.58], [-3.71, 0.0, 19.44], [-1.86, 1.31, 19.44], [-1.86, 3.94, 19.44], [-1.86, 2.63, 21.3], [-3.71, 3.94, 21.3], [-3.71, 1.31, 21.3], [-3.72, 0.01, 23.15], [-1.86, 1.28, 23.17], [-1.89, 3.91, 23.15], [-1.85, 2.62, 25.0], [-3.72, 3.93, 25.07], [-3.76, 1.29, 25.02], [-3.7, 5.2, 26.86], [-1.82, 1.29, 26.72], [-1.77, 3.96, 26.87], [-5.56, 2.63, 6.69], [-0.0, 3.87, 6.51], [-7.42, 1.38, 6.51], [-7.42, 0.0, 8.26], [-5.56, 1.31, 8.36], [-5.57, 3.95, 8.36], [-5.57, 2.63, 10.22], [-0.0, 3.94, 10.19], [-7.43, 1.31, 10.19], [0.0, 0.0, 12.01], [-5.57, 1.31, 12.01], [-5.57, 3.94, 12.01], [-5.57, 2.63, 13.87], [0.0, 3.94, 13.87], [-7.43, 1.31, 13.87], [0.0, 0.0, 15.72], [-5.57, 1.31, 15.72], [-5.57, 3.94, 15.72], [-5.57, 2.63, 17.58], [0.0, 3.94, 17.58], [0.0, 1.31, 17.58], [0.0, 0.0, 19.44], [-5.57, 1.31, 19.44], [-5.57, 3.94, 19.44], [-5.57, 2.63, 21.3], [0.0, 3.94, 21.3], [0.0, 1.31, 21.3], [-7.42, 5.25, 23.15], [-5.56, 1.34, 23.13], [-5.56, 3.96, 23.16], [-5.57, 2.63, 25.03], [-0.03, 3.97, 24.95], [-7.35, 1.34, 25.0], [-0.0, 0.04, 26.84], [-5.53, 1.33, 26.99], [-5.73, 4.04, 26.8], [-0.81, 0.18, 45.4], [-2.58, 4.76, 44.58], [-6.44, 0.16, 44.56], [-4.62, 4.33, 44.63], [-1.71, 3.06, 44.5], [-5.24, 1.71, 44.7], [-6.81, 3.92, 43.13], [-2.32, 0.76, 43.07], [-7.0, 1.28, 42.86], [-5.06, 2.73, 43.03], [-1.21, 2.57, 42.67], [-3.21, 3.55, 42.45], [-4.74, 0.86, 41.82], [-6.74, 5.2, 41.25], [-2.99, 0.06, 41.18], [-1.05, 3.97, 41.06], [-5.58, 3.5, 40.96], [-1.3, 1.35, 40.88], [-3.26, 4.0, 39.55], [-6.27, 0.86, 39.52], [-3.42, 1.38, 39.39], [-1.53, 2.69, 39.27], [-5.12, 2.67, 39.15], [-7.14, 3.46, 38.71], [-1.23, 0.82, 38.2], [-3.22, 0.04, 37.76], [-6.82, 0.06, 37.64], [-4.94, 4.02, 37.52], [-2.1, 3.47, 37.39], [-5.11, 1.38, 37.36], [-7.12, 4.0, 36.0], [-2.71, 0.86, 35.97], [-7.29, 1.38, 35.84], [-5.39, 2.69, 35.72], [-1.56, 2.67, 35.6], [-3.58, 3.46, 35.16], [-5.09, 0.82, 34.65], [-7.09, 0.04, 34.21], [-3.26, 0.06, 34.09], [-1.38, 4.02, 33.97], [-5.96, 3.47, 33.84], [-1.55, 1.38, 33.81], [-3.57, 4.0, 32.46], [-6.59, 0.85, 32.41], [-3.74, 1.38, 32.29], [-1.84, 2.7, 32.17], [-5.45, 2.67, 32.05], [-0.02, 3.45, 31.61], [-1.56, 0.86, 31.06], [-3.54, 0.03, 30.67], [-7.15, 0.08, 30.52], [-5.27, 4.04, 30.45], [-2.36, 3.52, 30.33], [-5.42, 1.38, 30.24], [-0.01, 3.97, 28.84], [-3.18, 0.86, 28.84], [-0.13, 1.37, 28.8], [-5.74, 2.73, 28.62], [-1.88, 2.63, 28.54], [-3.82, 3.43, 28.26]], "largest_force_eV_per_A": 0.013}, "notes_on_the_results": {"warnings": ["In the slab of HfO₂, the elements' potentials have shifted from the bulk's by amounts that differ by 0.27 eV, and their mean places its edges."]}, "run_times": ["structure search with the learned potential PET-MAD and D3 (132 atoms): 277 s on 16 vCPUs (Intel Xeon).", "r²SCAN+rVV10 potentials and edges of a bulk crystal in our DFT code (3 atoms): 7 s on 16 vCPUs (AMD EPYC).", "HSE06 band edges of a bulk crystal in our DFT code (3 atoms): 11 s on 16 vCPUs (AMD EPYC).", "r²SCAN+rVV10 potentials and edges of a bulk crystal in our DFT code (12 atoms): 10 s on 16 vCPUs (Intel Xeon).", "HSE06 band edges of a bulk crystal in our DFT code (12 atoms): 11 s on 16 vCPUs (AMD EPYC).", "r²SCAN+rVV10 relaxation of a slab in our DFT code, 6 runs (72 to 132 atoms): 1,154 to 4,044 s each on 16 vCPUs (Intel Xeon).", "r²SCAN+rVV10 single point of a slab in our DFT code, 3 runs (72 to 132 atoms): 553 to 3,571 s each on 16 vCPUs (Intel Xeon).", "r²SCAN+rVV10 relaxation of a slab in our DFT code, 2 runs (60 atoms): 81 to 87 s each on 16 vCPUs (Intel Xeon).", "r²SCAN+rVV10 single point of a slab in our DFT code, 2 runs (60 atoms): 45 to 59 s each on 16 vCPUs (Intel Xeon)."]}